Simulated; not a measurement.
{"formula": "AgPdCl6", "space_group": "C2/c", "property": "Bader charges", "method": {"name": "r²SCAN+rVV10, with Bader's analysis of the density", "program": "our DFT code", "known_error": "In our tests on over 100 crystals, our DFT code's and VASP's mean charges of an element differed by 0.01 e in the median, and by about 0.3 e at most, in perchlorates, where our DFT code's match a calculation with all the electrons."}, "notes": ["A Bader charge is not an oxidation state: in a salt it's usually smaller, and in an alloy it also counts how the atoms share the space.", "Our own script averages the atoms' charges, and gives any maximum of the density on a bond between two like atoms of a non-metal or metalloid to those atoms.", "The remaining notes are on the crystal's structure and ground state.", "Without a U, the gap in r²SCAN+rVV10 of a compound with moments on an open d shell can be several times too narrow.", "r²SCAN+rVV10 can choose the wrong magnetic order, or give one to a crystal that really has none."], "structure": {"cell": {"a": 6.478, "b": 10.59, "c": 11.12, "beta": 93.81}, "sites": [["Ag", "4e", 0, 0.0012, 0.25], ["Pd", "4e", 0, 0.3354, 0.25], ["Cl", "8f", 0.1477, 0.1768, 0.3771], ["Cl", "8f", 0.1439, 0.4875, 0.3773], ["Cl", "8f", 0.2077, 0.1654, 0.8623]], "relaxed_in": "r²SCAN+rVV10", "starting_structure": "a guess, made by putting other elements into another crystal's structure, and relaxing or resizing it with learned potentials"}, "values": {"mean_charges_e": {"Ag": 0.85, "Pd": 1.04, "Cl": -0.31}, "mean_basin_volumes_Å3": {"Ag": 16.6, "Pd": 12.6, "Cl": 26.8}}, "ground_state": {"method": "r²SCAN+rVV10", "program": "our DFT code", "energy_above_hull_meV_per_atom": 0, "magnetic_order": "antiferromagnetic"}, "run_times": {"this_property": ["Our DFT code, r²SCAN+rVV10 single point with Bader charges (16 atoms, 108 k-points, spin-polarised): 91 s on 16 vCPUs (Intel Xeon)."]}}